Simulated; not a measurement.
{"property": "nucleation of a metal on a surface: a small cluster, flat against heaped", "metal": "Ti", "atoms": 2, "substrate": "bare ZrN(100)", "series": ["Ti clusters on bare ZrN(100), by the number of atoms", "Clusters of 2 atoms on bare ZrN(100), by the metal", "Clusters of 2 Ti atoms, by the substrate"], "slab": "The slab was cut from the bulk crystal, with 4 atomic layers. The lowest 2 are held at the bulk's places. Its cell has 104 atoms. ", "method": "Plane-wave PAW DFT, with a dipole correction, a 3×3 k-mesh and 0.15 eV of Gaussian smearing, from which the energies are extrapolated to none. r²SCAN+rVV10 (cutoff 510 eV) chose the structures. RPBE (510 eV) and PBEsol (510 eV) relaxed those again wherever they give a value, with no wider search. All are on r²SCAN+rVV10's lattice. In the DFT code each final energy had a search for lower electronic states with collinear spins, which doesn't try every magnetic order. There is no spin–orbit, zero-point or thermal term, and no vibrations were calculated. The free atom is in each method's lowest state, which needn't be the real atom's.", "search": "The learned potentials PET-MAD-S v1.6.0 and PET-OMat-S v1.0.0 (with D3) and a third one relaxed 350 random, grown and altered starts, and any that split or came within 4.3 Å of its periodic image was dropped. r²SCAN+rVV10 at 450 eV on a 2×2 k-mesh shifted off Γ began to relax 3 of their low structures, and went on with 1, of which 1 had the full settings. A potential also chose some of the relaxations' steps, but every structure here ends on DFT's own forces (at most 0.06 eV/Å, or 0.08 in the other relaxed methods).", "definitions": "A cluster is heaped if an atom sits on top of others, or stands over 1.2 Å above one and clearly further from the slab, so an upright one counts. Any other is called flat, and can be tilted, puckered or even three-dimensional. Either may be a saddle. One under which a bond of the slab has parted counts apart, as reacted. Reactions, alloying and defects weren't searched for. But for their difference, the energies are of the lower of flat and heaped, and a positive binding is a gain.", "known_errors": "This method missed our own marks against measurements. In r²SCAN+rVV10, dimers' binding on metals had a median error of 47% (0.09 eV; always guessing the measured median gives 34%), too strong in 6 of 14, with the right sign in 10 of 11 changes over 0.1 eV. Lone atoms' binding, nearly all on metals, had a median error of 26% (0.53 eV; always guessing the measured median gives 15%), too strong in 21 of 26, with the right sign in 48 of 62 changes over 0.1 eV. Whether the flat cluster of six is the lower gave the observed wetting in 50 of 59 pairs, and wrongly said 'wets' in 9 and 'does not wet' in 0, while guessing that metals alone are wetted gets 50. No nitride, silica or passivated face was among these. A search of twice the effort from another seed, on 25 random pairs of this sort, ended over 0.1 eV lower for 8 of 129 structures and as much higher for 1 (by at most 1.2 eV, or 11% of that one's binding against free atoms). It found 6 forms that the first hadn't, and missed 3. With a denser mesh (and a metal one layer thicker) or a wider sheet, the binding per atom of 12 clusters of four against free atoms moved by at most 0.09 eV (2%). Heaped less flat moved by at most 0.11 eV (10% of its mean size), but for one case whose new search missed the lowest heap, by 2.0 eV.", "energies_eV": {"binding per atom, against lone adatoms": {"r²SCAN+rVV10": 0.51, "RPBE": 0.57, "PBEsol": 0.63}, "binding of the last atom, against a lone adatom": {"r²SCAN+rVV10": 1.01, "RPBE": 1.13, "PBEsol": 1.26}, "energy per atom over the bulk metal": {"r²SCAN+rVV10": 1.21, "RPBE": 1.38, "PBEsol": 1.34}, "binding per atom, against free atoms": {"r²SCAN+rVV10": 3.67, "RPBE": 3.43, "PBEsol": 4.48}}, "agreement_on_the_sign": {"binding per atom, against lone adatoms": "all 3 methods agree"}, "forms_not_found": {"heaped": "The potentials' search gave no heaped structure, so DFT tried none."}, "structures_in_r²SCAN+rVV10": {"surface_cell_ang": [[11.67, 0.0], [0.0, 11.67]], "flat": {"shape": "a line", "raised_atoms": 0, "distances_between_neighbours_ang": [2.61], "each_atom's_nearest_in_the_slab_ang": ["N 1.94", "N 1.96"], "heights_over_the_clean_slab's_highest_atom_but_H_ang": [1.89, 1.9], "largest_move_of_a_slab_atom_but_H_ang": 0.15, "bader_charge_e": 0.46, "atoms'_Hirshfeld_moments_muB": [0.5, 1.3], "moment_of_the_cell_muB": 1.8, "work_function_eV": 2.91, "binding_within_the_cluster_lifted_off_and_frozen_eV": 1.4, "binding_of_that_frozen_cluster_to_the_slab_eV": 5.93, "distance_to_its_periodic_image_ang": 9.6, "atoms_from_its_middle_ang": ["Ti -1.08 0.73 0.00", "Ti 1.08 -0.73 0.00"], "nearest_slab_atoms_ang": ["N -1.33 0.90 -1.92", "N 1.34 -0.88 -1.93", "Zr -0.96 -1.45 -1.96", "Zr 0.97 1.46 -1.96", "Zr 1.81 -3.17 -1.95", "Zr -1.80 3.19 -1.96", "Zr -3.64 0.45 -1.96", "Zr 3.65 -0.44 -1.96"]}}, "lone_adatom": {"binding_against_the_free_atom_eV": {"r²SCAN+rVV10": 3.16, "RPBE": 2.87, "PBEsol": 3.85}, "in_r²SCAN+rVV10": {"each_atom's_nearest_in_the_slab_ang": ["N 1.94"], "heights_over_the_clean_slab's_highest_atom_but_H_ang": [1.88], "largest_move_of_a_slab_atom_but_H_ang": 0.1, "bader_charge_e": 0.14, "atoms'_Hirshfeld_moments_muB": [1.5], "moment_of_the_cell_muB": 2.1, "work_function_eV": 2.57}}, "free_atom's_unpaired_electrons": {"r²SCAN+rVV10": 4.0, "RPBE": 3.7, "PBEsol": 4.0}, "bulk_metal_cohesive_energy_eV": {"r²SCAN+rVV10": 4.88, "RPBE": 4.81, "PBEsol": 5.82}, "clean_slab_in_r²SCAN+rVV10": {"work_function_eV": 2.29}, "run_times": ["relaxations with a learned potential, and not DFT, 3 runs (105 to 106 atoms): 3 to 7 s each on one shared H100.", "search for a cluster's structures on the learned potential PET-MAD-S v1.6.0, 2 runs (105 to 106 atoms): 220 to 527 s each on 8 vCPUs (AMD EPYC).", "search for a cluster's structures on the learned potential PET-OMat-S v1.0.0, 2 runs (105 to 106 atoms): 184 to 444 s each on 8 vCPUs (AMD EPYC).", "r²SCAN+rVV10 points of a first look at a cluster, in the DFT code, 2 runs (105 to 106 atoms): 247 to 675 s each on 16 vCPUs (AMD EPYC, Intel Xeon).", "r²SCAN+rVV10 points of a first look at a cluster (first steps chosen on PET-MAD-S v1.6.0, corrected to them), in the DFT code, 2 runs (105 to 106 atoms): 146 to 1,046 s each on 16 vCPUs (AMD EPYC).", "r²SCAN+rVV10 points of a first look at a cluster (first steps chosen on PET-OMat-S v1.0.0, corrected to them), in the DFT code, 2 runs (105 to 106 atoms): 299 to 1,129 s each on 16 vCPUs (Intel Xeon).", "r²SCAN+rVV10 points that relax a cluster (first steps chosen on PET-MAD-S v1.6.0, corrected to them), in the DFT code (106 atoms): 597 s on 16 vCPUs (AMD EPYC).", "r²SCAN+rVV10 points that relax a cluster, with the search for lower states (first steps chosen on PET-MAD-S v1.6.0, corrected to them), in the DFT code (106 atoms): 2,378 s on 32 vCPUs (AMD EPYC 9755).", "RPBE points that relax a cluster, with the search for lower states (first steps chosen on PET-MAD-S v1.6.0, corrected to them), in the DFT code (106 atoms): 510 s on 32 vCPUs (AMD EPYC).", "PBEsol points that relax a cluster, with the search for lower states (first steps chosen on PET-MAD-S v1.6.0, corrected to them), in the DFT code (106 atoms): 357 s on 32 vCPUs (AMD EPYC).", "r²SCAN+rVV10 single points of a cluster lifted off its slab, with the search for lower states, in the DFT code (2 atoms): 165 s on 8 vCPUs (Intel Xeon).", "r²SCAN+rVV10 relaxation of a clean slab (104 atoms): 687 s on 16 vCPUs (AMD EPYC).", "test of whether clusters break a slab's bonds, on the learned potential PET-MAD-S v1.6.0 (108 atoms): 116 s on 4 vCPUs (Intel Xeon).", "test of whether clusters break a slab's bonds, on the learned potential PET-OMat-S v1.0.0 (108 atoms): 113 s on 4 vCPUs (AMD EPYC).", "drawing of a cluster's random starts, 14 runs (105 to 110 atoms): 3 to 5 s each on 4 vCPUs (AMD EPYC, Intel Xeon).", "r²SCAN+rVV10 points that relax a cluster, with the search for lower states, in the DFT code (105 atoms): 1,427 s on 32 vCPUs (AMD EPYC 9755).", "RPBE relaxation of a clean slab, 2 runs (104 atoms): 42 to 784 s each on 16 vCPUs (AMD EPYC).", "RPBE points that relax a cluster, with the search for lower states, in the DFT code (105 atoms): 683 s on 32 vCPUs (AMD EPYC 9755).", "PBEsol relaxation of a clean slab, 2 runs (104 atoms): 45 to 915 s each on 16 vCPUs (AMD EPYC).", "PBEsol points that relax a cluster, with the search for lower states, in the DFT code (105 atoms): 599 s on 32 vCPUs (AMD EPYC 9755).", "r²SCAN+rVV10 single point of a clean slab, with the search for lower states, in the DFT code (104 atoms): 641 s on 16 vCPUs (AMD EPYC).", "r²SCAN+rVV10 states of a free atom in the DFT code (1 atoms): 75 s on 8 vCPUs (AMD EPYC).", "r²SCAN+rVV10 relaxation of a bulk metal in the DFT code (2 atoms): 17 s on 8 vCPUs (AMD EPYC).", "RPBE single point of a clean slab, with the search for lower states, in the DFT code (104 atoms): 380 s on 16 vCPUs (AMD EPYC).", "RPBE states of a free atom in the DFT code (1 atoms): 61 s on 8 vCPUs (AMD EPYC).", "RPBE relaxation of a bulk metal in the DFT code (2 atoms): 9 s on 8 vCPUs (AMD EPYC).", "PBEsol single point of a clean slab, with the search for lower states, in the DFT code (104 atoms): 379 s on 16 vCPUs (AMD EPYC).", "PBEsol states of a free atom in the DFT code (1 atoms): 69 s on 8 vCPUs (AMD EPYC).", "PBEsol relaxation of a bulk metal in the DFT code (2 atoms): 9 s on 8 vCPUs (AMD EPYC)."]}